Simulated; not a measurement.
{"formula": "Ba2Pt9Al16", "space_group": "Immm", "property": "Bader charges", "method": {"name": "r²SCAN, with Bader's analysis of the density", "program": "our DFT code", "known_error": "In our tests on over 100 crystals, our DFT code's and VASP's mean charges of an element differed by 0.01 e in the median, and by about 0.3 e at most, in perchlorates, where our DFT code's match a calculation with all the electrons."}, "notes": ["Sites are numbered by element in the order of the structure's list, and are given only where an element's atoms differ by 0.05 e or more.", "A Bader charge is not an oxidation state: in a salt it's usually smaller, and in an alloy it also counts how the atoms share the space.", "Our own script averages the atoms' charges, and gives any maximum of the density on a bond between two like atoms of a non-metal or metalloid to those atoms.", "Electrons between the atoms, as in an electride, count as an atom's unless the density has a maximum there.", "The values leave out spin–orbit coupling."], "values": {"mean_charges_e": {"Ba": 1.2, "Pt": -3.52, "Al": 1.83}, "charges_of_unlike_sites_e": {"Pt1": -3.86, "Pt2": -2.94, "Pt3": -3.98, "Pt4": -3.5, "Al1": 1.93, "Al2": 1.68, "Al3": 1.97, "Al4": 1.89, "Al5": 1.66}, "mean_basin_volumes_Å3": {"Ba": 23.8, "Pt": 33.8, "Al": 7.5}}, "structure": {"cell": {"a": 4.183, "b": 12.17, "c": 18.536}, "sites": [["Ba", "4i", 0, 0, 0.2281], ["Pt", "2a", 0, 0, 0], ["Pt", "4h", 0, 0.2467, 0.5], ["Pt", "4j", 0.5, 0, 0.3822], ["Pt", "8l", 0, 0.3065, 0.343], ["Al", "4g", 0, 0.385, 0], ["Al", "4j", 0.5, 0, 0.0832], ["Al", "8l", 0, 0.1165, 0.3942], ["Al", "8l", 0, 0.1716, 0.0773], ["Al", "8l", 0, 0.3021, 0.2043]], "relaxed_in": "r²SCAN", "starting_structure": "a guess, made by putting other elements into another crystal's structure, and relaxing or resizing it with learned potentials"}, "ground_state": {"method": "r²SCAN", "program": "our DFT code", "energy_above_hull_meV_per_atom": 8, "magnetic_order": "none"}, "run_times": {"this_property": ["Our DFT code, r²SCAN single point with Bader charges (27 atoms, 192 k-points): 40 s on 16 vCPUs (AMD EPYC)."]}}